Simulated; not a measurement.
{"material": "P6₃mc MoN(11-20) on P6₃/mmc InGaO₃(0001)", "family": "metals on semiconductors and insulators", "design": {"substrate": "InGaO3", "film": "MoN", "fit": 1}, "method": "One abrupt interface between two stoichiometric slabs in vacuum, at 0 K, with the film strained to the substrate. Indices are on the axes of each space group's standard setting. Each crystal was relaxed beforehand in r²SCAN+rVV10 in VASP. The learned potential PET-MAD ranked its faces and endings, and with D3 chose the arrangement, and but for magnetic metals and some other magnets set the film's thinning and inner displacements and each slab's far face, which DFT holds as they are. r²SCAN+rVV10 in our DFT code (PAW, 480 eV, dipole correction) relaxed up to 6 Å on each side of the interface, and the same atoms of each slab alone, for up to three pairs of endings. The values are those of the pair with the highest work of separation less the cost of its two cuts, which is the potential's less what the bare slabs gain in DFT. Band edges are those of the unstrained bulk crystals in HSE06, plus any spin–orbit shift from r²SCAN in VASP, lined up by the atoms' potentials in each slab's middle, and followed to the interface along any field there.", "check_against_measurements": {"summary": "The barriers were compared with published measurements on 249 pairs, whatever face was measured and with a pair's two barriers related by its measured gap, and were 0.45 eV off for electrons and 0.53 for holes (root mean square), with the largest misses on wide gaps. Their differences between two substrates under one metal beat predicting none, though for electrons only narrowly without the gaps of over 5 eV, but those between two metals on one substrate didn't: they were 0.44 eV off against 0.38, though 70% of those measured at 0.2 eV or more had the right sign. The works were compared with those of 62 pairs, mostly from liquid drops on ceramics or glass and then raised by 28% (the median by which the solid metals' calculated surface energies exceed their liquids' measured surface tensions), and were 0.76 J/m² too high on average, most of all on nitrides, SiC and diamond, and their differences were worse than predicting none (1.04 against 0.54 J/m²). The dipole is unchecked. Where two metals' barriers were calculated to differ by 0.65 eV or more, the measured difference was typically a third of that, so a ranking of metals is the calculation's, and may not hold in real contacts. The 25 electron barriers that were calculated at 0.6 eV or less, with 1.5 eV or more for holes, were 0.5 eV too low on average. About a fifth of the library was added after this comparison: most of its magnets, ordered alloys and semimetals, every crystal of over 24 atoms, and those with Pr, Nd or a noble gas. Eleven electron barriers with those metals, seven of them Cr's, were then 0.77 eV off, or 0.43 without Cr on BN, which was 2.2 eV too low. Three more were stopped unfinished.", "properties": {"electron barrier": {"bar": "missed, with an error in a change of substrate of 0.63 eV, against a bar of 0.40 and 1.31 for predicting no change", "least_change_taken_as_resolved": "0.65 eV"}, "hole barrier": {"bar": "missed, with an error in a change of substrate of 0.80 eV, against a bar of 0.40 and 1.71 for predicting no change", "least_change_taken_as_resolved": "0.8 eV"}}, "failed": {"a barrier's change between two metals on one substrate": "an error of 0.44 eV, against a bar of 0.40 and 0.38 for predicting no change", "work of separation": "an error in a change of 1.04 J/m², against a bar of 0.45 and 0.54 for predicting no change"}}, "warnings": ["InGaO₃'s bare levels, and so the dipole, are those of its partly filled plane, and may be far from a real surface's.", "Nothing tests whether the two crystals would react, or whether this interface could be grown. Other faces, endings or oxygen contents can give very different values."], "caution": "Some of these results are doubtful; see the notes after them.", "substrate": {"formula": "InGaO3", "space_group": "P6_3/mmc", "lattice_lengths_A": [3.322, 3.322, 12.027], "face": "(0001)", "cells_in_the_ending": 2, "outer_planes_before_relaxing": "GaO, O₂ at 2.0 Å", "hse06_gap_eV": 3.3, "r2scan_rvv10_gap_without_spin_orbit_coupling_eV": 2.19, "spin_orbit_coupling_included": true, "bare_ionisation_energy_eV": 8.01, "bare_electron_affinity_eV": 4.71}, "film": {"formula": "MoN", "space_group": "P6_3mc", "lattice_lengths_A": [5.733, 5.733, 5.637], "face": "(11-20)", "cells_in_the_ending": 1, "outer_planes_before_relaxing": "Mo₂N₂, Mo₄N₄ at 1.5 Å, Mo₄N₄ at 3.0 Å", "note": "The lattice lengths are the unstrained crystal's, and the bare levels the strained film's.", "bare_work_function_eV": 4.26}, "fit": "1 cell of MoN(11-20) on 6 of InGaO₃(0001), with [0001] along [01-10], in 57.3 Å² and 170 atoms; the film is strained by +2.1% and +0.3% in the plane and −0.8% along its normal", "values": {"electron_barrier_eV": -0.33, "hole_barrier_eV": 3.63, "work_of_separation_J_per_m2": 2.27, "shortest_distance_across_A": 2.04, "interface_dipole_eV": -0.12}, "standard_errors": {"electron_barrier_eV": 0.33, "hole_barrier_eV": 0.33, "interface_dipole_eV": 0.33}, "definitions": {"electron_barrier_eV": "The substrate's conduction edge less the Fermi level.", "hole_barrier_eV": "The Fermi level less the substrate's valence edge.", "work_of_separation_J_per_m2": "The energy to part the interface into two relaxed slabs, with the film still strained.", "shortest_distance_across_A": "The shortest distance between an atom of the substrate and one of the film.", "interface_dipole_eV": "How far joining raises the film's levels against the substrate's, from where a common vacuum level puts them.", "standard_errors": "Rough allowances for tied endings, a field in a slab, charge in r²SCAN's bands or a semimetal's gap on the k-mesh. They aren't statistical, and leave out the method's own error."}, "search": ["the learned potential PET-MAD, with D3's dispersion, relaxed 48 placings of 3 pairs of endings, and has a work of separation of 2.36 J/m² for this one", "InGaO₃(0001) is made neutral by a partly filled outer plane, and ends, before relaxing and in 2 cells of its face, in GaO, O₂ at 2.0 Å", "MoN ends, before relaxing and in one cell of its face, in Mo₂N₂, Mo₄N₄ at 1.5 Å, Mo₄N₄ at 3.0 Å"], "other_endings": ["in the same DFT with MoN ending in Mo₄N₄, Mo₄N₄ at 1.4 Å, Mo₄N₄ at 2.9 Å, which ranks 0.34 J/m² behind: electron barrier −0.11 eV, hole barrier 3.41 eV, dipole −0.52 eV and work of separation 1.91 J/m² (its joined cell's furthest atom, of O, moved 3.13 Å; less sure, for charge in r²SCAN's own bands, a negative barrier and a rearranged joined cell)", "in the same DFT with MoN ending in Mo₄N₄, Mo₄N₄ at 1.5 Å, Mo₄N₄ at 3.0 Å, which ranks 0.34 J/m² behind: electron barrier −0.03 eV, hole barrier 3.33 eV, dipole −0.61 eV and work of separation 1.89 J/m² (its joined cell's furthest atom, of O, moved 2.94 Å; less sure, for charge in r²SCAN's own bands, a negative barrier and a rearranged joined cell)"], "bonding": "shortest distance across 2.04 Å (N–Ga, the film's atom first); contacts within 1.17 times their covalent radii and 0.7 Å of both atoms' shortest: N–Ga 1.7 per nm² at 2.04 Å, Mo–O 8.7 per nm² at 2.05–2.48 Å, Mo–Ga 3.5 per nm² at 2.65–3.14 Å", "structure": {"cell_A": [[-4.982, -2.877, 0.0], [4.982, -8.63, 0.0], [0.0, 0.0, 48.0]], "symbols": "Ga O O O In In O O Ga O Ga O O O In In O O Ga O Ga O O O In In O O O Ga Ga O O O In In O O Ga O Ga O O O In In O O Ga O Ga O O O In In O O O Ga Ga O O O In In O O Ga O Ga O O O In In O O Ga O Ga O O O In In O O O Ga Mo N N Mo Mo Mo Mo Mo N N N N Mo Mo N N N N Mo Mo Mo Mo Mo Mo N N N N Mo Mo N N N N Mo Mo Mo Mo Mo Mo N N N N Mo Mo N N N N Mo Mo Mo Mo Mo Mo N N N N Mo Mo N N N N Mo Mo Mo Mo Mo Mo N N N N Mo N N Mo", "substrate_atoms": 90, "positions_from_the_learned_potential_A": [[0.37, -7.46, 8.04], [-0.4, -5.99, 7.34], [1.62, -4.82, 9.9], [0.04, -7.65, 9.82], [3.28, -5.78, 10.86], [0.03, -5.73, 11.01], [-0.01, -3.84, 12.02], [-1.65, -6.7, 11.94], [-0.0, -3.84, 13.94], [-1.66, -8.63, 13.94], [-1.66, -6.71, 13.94], [-0.0, -5.75, 13.94], [-0.0, -3.84, 15.89], [-1.66, -6.71, 15.89], [-1.66, -8.63, 16.94], [-0.0, -5.75, 16.94], [1.66, -4.79, 18.0], [-0.0, -7.67, 18.0], [1.66, -4.79, 19.95], [-1.66, -8.63, 19.95], [-0.0, -7.67, 19.95], [-0.0, -5.75, 19.95], [1.71, -4.87, 22.03], [-0.09, -7.6, 21.95], [-1.65, -8.64, 23.18], [0.04, -5.76, 23.16], [0.1, -3.59, 24.09], [-1.54, -6.59, 24.45], [0.13, -7.39, 26.65], [-1.42, -6.28, 26.33], [-1.29, -4.58, 8.04], [-2.06, -3.11, 7.34], [-0.04, -1.94, 9.9], [-1.62, -4.77, 9.82], [1.62, -2.9, 10.86], [-1.63, -2.86, 11.01], [3.31, -9.59, 12.02], [-3.31, -3.83, 11.94], [-1.66, -0.96, 13.94], [1.66, -2.88, 13.94], [-3.32, -3.84, 13.94], [-1.66, -2.88, 13.94], [-1.66, -0.96, 15.89], [-3.32, -3.84, 15.89], [1.66, -2.88, 16.94], [-1.66, -2.88, 16.94], [-0.0, -1.92, 18.0], [-1.66, -4.79, 18.0], [-0.0, -1.92, 19.95], [1.66, -2.88, 19.95], [-1.66, -4.79, 19.95], [-1.66, -2.88, 19.95], [-0.05, -1.9, 21.87], [-1.51, -4.8, 21.94], [-3.3, -5.74, 22.55], [-1.69, -2.85, 22.96], [3.13, -9.57, 23.84], [-3.27, -4.07, 23.89], [-3.3, -5.7, 26.63], [0.78, -2.23, 25.17], [-2.95, -1.71, 8.04], [1.26, -8.86, 7.34], [3.28, -7.69, 9.9], [1.7, -10.52, 9.82], [4.94, -8.65, 10.86], [1.69, -8.61, 11.01], [1.65, -6.72, 12.02], [0.01, -9.58, 11.94], [1.66, -6.71, 13.94], [0.0, 0.0, 13.94], [-0.0, -9.59, 13.94], [1.66, -8.63, 13.94], [1.66, -6.71, 15.89], [-0.0, -9.59, 15.89], [0.0, 0.0, 16.94], [1.66, -8.63, 16.94], [3.32, -7.67, 18.0], [1.66, -10.55, 18.0], [3.32, -7.67, 19.95], [0.0, 0.0, 19.95], [1.66, -10.55, 19.95], [1.66, -8.63, 19.95], [3.38, -7.56, 21.92], [-3.42, -2.04, 21.89], [4.92, -8.62, 23.12], [1.67, -8.65, 22.57], [1.62, -6.9, 24.11], [0.12, -9.4, 24.07], [-0.08, -0.65, 25.56], [1.18, -8.35, 25.35], [3.23, -9.24, 40.55], [-2.17, -2.76, 40.66], [3.76, -7.31, 40.66], [0.87, -10.9, 40.54], [2.12, -7.28, 39.24], [-0.62, -8.73, 39.28], [-2.95, -4.22, 39.25], [-0.6, -2.97, 39.27], [-1.01, -5.01, 39.27], [-0.06, -0.88, 39.45], [1.48, -9.31, 39.44], [2.39, -5.2, 39.26], [0.67, -4.97, 38.12], [0.77, -10.9, 37.97], [3.75, -7.22, 37.93], [0.36, -7.17, 38.06], [1.23, -2.91, 38.05], [-2.1, -2.85, 37.92], [3.19, -9.34, 37.94], [-1.7, -6.62, 37.98], [-0.39, -3.02, 36.55], [-3.02, -4.27, 36.56], [-0.54, -8.53, 36.55], [2.05, -7.31, 36.56], [1.49, -9.43, 36.56], [2.33, -5.13, 36.54], [-0.94, -5.09, 36.55], [-0.12, -0.8, 36.56], [3.15, -9.29, 35.19], [-1.69, -6.64, 35.19], [1.28, -2.86, 35.14], [-2.1, -2.86, 35.15], [3.73, -7.2, 35.13], [0.44, -7.15, 35.14], [0.67, -4.97, 35.09], [0.79, -10.96, 35.08], [2.11, -7.31, 33.67], [-0.51, -8.51, 33.76], [-3.04, -4.24, 33.67], [-0.42, -3.03, 33.76], [-1.03, -5.13, 33.72], [-0.18, -0.84, 33.72], [1.53, -9.39, 33.72], [2.39, -5.1, 33.72], [0.65, -4.97, 32.35], [0.8, -10.95, 32.35], [3.78, -7.18, 32.3], [0.4, -7.18, 32.3], [1.23, -2.89, 32.29], [-2.05, -2.83, 32.29], [3.16, -9.27, 32.33], [-1.7, -6.62, 32.22], [-0.38, -3.02, 30.85], [-3.01, -4.25, 30.91], [-0.54, -8.54, 30.87], [2.06, -7.32, 30.91], [1.49, -9.42, 30.93], [2.32, -5.14, 30.89], [-0.95, -5.08, 30.86], [-0.13, -0.81, 30.92], [3.19, -9.31, 29.48], [-1.7, -6.64, 29.51], [1.27, -2.89, 29.44], [-2.09, -2.83, 29.53], [3.72, -7.24, 29.54], [0.38, -7.15, 29.46], [0.67, -4.97, 29.33], [0.8, -10.89, 29.47], [2.11, -7.29, 28.16], [-0.6, -8.7, 28.12], [-2.94, -4.18, 28.09], [-0.51, -2.99, 28.16], [-1.0, -5.12, 27.94], [-0.08, -0.84, 28.14], [1.51, -9.34, 28.16], [2.41, -5.17, 28.14], [0.82, -10.87, 26.88], [3.77, -7.28, 26.83], [-2.14, -2.74, 26.79], [3.2, -9.27, 26.79]], "relaxed_positions_A": [[0.37, -7.46, 8.04], [-0.4, -5.99, 7.34], [1.62, -4.82, 9.9], [0.04, -7.65, 9.82], [3.28, -5.78, 10.86], [0.03, -5.73, 11.01], [-0.01, -3.84, 12.02], [-1.65, -6.7, 11.94], [0.0, -3.84, 13.94], [-1.66, -8.63, 13.94], [-1.66, -6.71, 13.94], [0.0, -5.75, 13.94], [0.0, -3.84, 15.89], [-1.66, -6.71, 15.89], [-1.66, -8.63, 16.94], [0.0, -5.75, 16.94], [1.66, -4.79, 18.0], [0.0, -7.67, 18.0], [1.66, -4.79, 19.95], [-1.66, -8.63, 19.95], [0.0, -7.67, 19.95], [0.0, -5.75, 19.95], [1.7, -4.87, 22.02], [-0.1, -7.59, 21.93], [-1.66, -8.63, 23.19], [0.02, -5.75, 23.18], [0.11, -3.59, 24.1], [-1.56, -6.59, 24.46], [0.13, -7.39, 26.68], [-1.42, -6.28, 26.38], [-1.29, -4.58, 8.04], [-2.06, -3.11, 7.34], [-0.04, -1.94, 9.9], [-1.62, -4.77, 9.82], [1.62, -2.9, 10.86], [-1.63, -2.86, 11.01], [3.31, -9.59, 12.02], [-3.31, -3.83, 11.94], [-1.66, -0.96, 13.94], [1.66, -2.88, 13.94], [-3.32, -3.84, 13.94], [-1.66, -2.88, 13.94], [-1.66, -0.96, 15.89], [-3.32, -3.84, 15.89], [1.66, -2.88, 16.94], [-1.66, -2.88, 16.94], [0.0, -1.92, 18.0], [-1.66, -4.79, 18.0], [0.0, -1.92, 19.95], [1.66, -2.88, 19.95], [-1.66, -4.79, 19.95], [-1.66, -2.88, 19.95], [-0.04, -1.91, 21.86], [-1.51, -4.8, 21.93], [-3.29, -5.75, 22.58], [-1.69, -2.86, 22.96], [3.14, -9.58, 23.78], [-3.26, -4.07, 23.9], [-3.36, -5.68, 26.68], [0.76, -2.21, 25.19], [-2.95, -1.71, 8.04], [1.26, -8.86, 7.34], [3.28, -7.69, 9.9], [1.7, -10.52, 9.82], [4.94, -8.65, 10.86], [1.69, -8.61, 11.01], [1.65, -6.72, 12.02], [0.01, -9.58, 11.94], [1.66, -6.71, 13.94], [0.0, 0.0, 13.94], [0.0, -9.59, 13.94], [1.66, -8.63, 13.94], [1.66, -6.71, 15.89], [0.0, -9.59, 15.89], [0.0, 0.0, 16.94], [1.66, -8.63, 16.94], [3.32, -7.67, 18.0], [1.66, -10.55, 18.0], [3.32, -7.67, 19.95], [0.0, 0.0, 19.95], [1.66, -10.55, 19.95], [1.66, -8.63, 19.95], [3.38, -7.55, 21.91], [-3.43, -2.04, 21.88], [4.92, -8.62, 23.14], [1.66, -8.64, 22.57], [1.61, -6.89, 24.11], [0.12, -9.4, 24.06], [-0.09, -0.62, 25.55], [1.18, -8.36, 25.36], [3.25, -9.24, 40.59], [-2.15, -2.76, 40.7], [3.78, -7.31, 40.69], [0.89, -10.9, 40.58], [2.14, -7.28, 39.28], [-0.61, -8.73, 39.32], [-2.93, -4.21, 39.29], [-0.58, -2.97, 39.31], [-0.99, -5.01, 39.31], [-0.05, -0.88, 39.49], [1.49, -9.31, 39.48], [2.41, -5.2, 39.3], [0.68, -4.97, 38.16], [0.79, -10.9, 38.01], [3.76, -7.22, 37.96], [0.38, -7.17, 38.1], [1.25, -2.91, 38.09], [-2.09, -2.84, 37.96], [3.2, -9.34, 37.98], [-1.69, -6.61, 38.01], [-0.37, -3.02, 36.59], [-3.0, -4.27, 36.6], [-0.52, -8.53, 36.58], [2.07, -7.31, 36.59], [1.5, -9.42, 36.6], [2.35, -5.13, 36.58], [-0.92, -5.09, 36.59], [-0.1, -0.79, 36.6], [3.16, -9.29, 35.23], [-1.68, -6.63, 35.23], [1.3, -2.86, 35.18], [-2.08, -2.86, 35.18], [3.74, -7.2, 35.17], [0.46, -7.15, 35.18], [0.69, -4.97, 35.13], [0.81, -10.96, 35.12], [2.13, -7.31, 33.71], [-0.5, -8.51, 33.8], [-3.02, -4.24, 33.71], [-0.4, -3.02, 33.8], [-1.02, -5.13, 33.75], [-0.17, -0.84, 33.76], [1.54, -9.39, 33.76], [2.4, -5.1, 33.75], [0.67, -4.97, 32.39], [0.82, -10.95, 32.39], [3.79, -7.18, 32.34], [0.41, -7.18, 32.34], [1.25, -2.89, 32.33], [-2.03, -2.83, 32.33], [3.18, -9.27, 32.32], [-1.67, -6.61, 32.25], [-0.41, -3.03, 30.88], [-3.02, -4.28, 30.94], [-0.53, -8.59, 30.87], [2.05, -7.33, 30.96], [1.49, -9.44, 30.94], [2.33, -5.14, 30.92], [-0.93, -5.08, 30.88], [-0.11, -0.81, 30.94], [3.28, -9.33, 29.48], [-1.68, -6.62, 29.58], [1.29, -2.89, 29.47], [-2.08, -2.88, 29.53], [3.7, -7.26, 29.57], [0.4, -7.14, 29.48], [0.73, -4.97, 29.36], [0.84, -10.86, 29.49], [2.11, -7.3, 28.17], [-0.55, -8.68, 28.23], [-2.97, -4.19, 28.14], [-0.47, -2.99, 28.22], [-0.99, -5.11, 27.99], [-0.05, -0.87, 28.14], [1.51, -9.34, 28.15], [2.44, -5.15, 28.18], [0.84, -10.88, 26.88], [3.79, -7.3, 26.91], [-2.15, -2.73, 26.84], [3.19, -9.25, 26.85]], "largest_force_eV_per_A": 0.056}, "notes_on_the_results": {"known_limit": "The crystals have begun to react or mix, which the values include, where atoms have lost at least half of their shortest bonds to their own crystal and are bonded to the other: 1 O of InGaO₃ (from Ga to Mo). Against measurements of liquid metals on crystals with a gap, this method's works of separation did worse than predicting no change. They are those of ideal, clean faces, and can be many times the measured ones, above all on diamond, SiC and nitrides.", "warnings": ["The Fermi level has reached r²SCAN's own conduction band, whose carriers hold it back, so the barriers are less sure. The edges are read just behind the relaxed atoms.", "A negative barrier's size isn't reliable, since the edges were corrected after the charge had settled, and the k-mesh misses the band's extremum. It means that there is little or no barrier, and that the other is about the gap.", "The joined cell has rearranged, moving an atom of O in InGaO₃ by 2.3 Å, and another search could end elsewhere."]}, "run_times": ["structure search with the learned potential PET-MAD and D3 (170 atoms): 702 s on 16 vCPUs (AMD EPYC).", "r²SCAN+rVV10 potentials and edges of a bulk crystal in our DFT code (10 atoms): 6 s on 16 vCPUs (AMD EPYC).", "HSE06 band edges of a bulk crystal in our DFT code (10 atoms): 8 s on 16 vCPUs (AMD EPYC).", "r²SCAN+rVV10 relaxation of a slab in our DFT code, 7 runs (80 to 170 atoms): 146 to 929 s each on 16 vCPUs (AMD EPYC, Intel Xeon).", "r²SCAN+rVV10 single point of a slab in our DFT code, 3 runs (170 atoms): 175 to 187 s each on 60 vCPUs (AMD EPYC).", "r²SCAN+rVV10 single point of a slab in our DFT code, 4 runs (80 to 90 atoms): 61 to 87 s each on 16 vCPUs (AMD EPYC, Intel Xeon)."]}